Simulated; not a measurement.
{"material": "amorphous Si₇₉Mg₁₁Ti₁₀ oxide", "family": "silicate, aluminate and oxynitride glasses", "design": {"Al": 0, "Mg": 11, "Sr": 0, "La": 0, "Y": 0, "Sc": 0, "Ta": 0, "Ti": 10, "nitrogen": 0}, "nominal_atomic_percent": {"Si": 27.34, "Mg": 3.81, "Ti": 3.46, "O": 65.4}, "method": "One small cell of this glass, which a learned potential quenched from the melt. r²SCAN in the DFT code relaxed the atoms without spin, in a cell whose volume the potential had set, and HSE06 was run on the result. A gap lies between a cell's highest filled and lowest empty levels at Γ, so tail and defect states count. The formation energy is from the elements' crystals and O₂ and N₂ molecules, with no correction. The quench is many orders of magnitude faster than any real melt's, and the glass has no hydrogen or pores, so a deposited film may be denser or lighter. This composition may crystallise or unmix when it is really melted.", "check_against_measurements": "None of these values has been checked against measurements.", "atoms_in_the_cell": {"Mg": 3, "O": 53, "Si": 22, "Ti": 3}, "shows_crystalline_order": false, "formation_energy_ev_per_atom": -2.946, "r2scan_gap_ev": 3.385, "hse06_gap_ev": 4.748, "relaxation": {"converged": true, "steps": 7, "energy_change_ev": -0.119, "largest_force_left_ev_per_angstrom": 0.038}, "structure_from_the_learned_potential": {"cubic_cell_side_angstrom": 10.633, "positions_angstrom": {"Mg": [[1.086, 4.165, 2.681], [5.243, 6.001, 1.2], [0.299, 5.898, 0.592]], "O": [[7.762, 0.802, 1.84], [9.619, 9.831, 7.728], [6.653, 2.076, 10.327], [0.319, 3.025, 4.548], [7.775, 6.818, 3.459], [8.1, 9.468, 3.594], [9.429, 5.725, 10.049], [3.82, 6.933, 2.41], [0.044, 5.52, 5.645], [5.043, 7.787, 7.562], [9.726, 0.878, 3.616], [1.597, 4.46, 0.779], [7.061, 9.23, 8.22], [0.211, 7.546, 7.388], [7.758, 3.762, 8.608], [2.587, 1.488, 7.931], [1.167, 2.051, 2.427], [3.762, 3.604, 6.709], [1.607, 9.71, 8.213], [2.548, 3.831, 9.067], [9.209, 7.806, 5.364], [8.387, 7.849, 0.518], [7.209, 5.635, 0.964], [1.11, 3.453, 6.962], [2.465, 4.95, 3.729], [1.536, 0.495, 4.599], [3.381, 9.041, 0.958], [8.561, 10.237, 10.101], [7.481, 3.922, 3.41], [6.522, 8.294, 5.245], [9.093, 3.588, 6.357], [9.986, 5.119, 2.297], [4.14, 5.143, 0.013], [3.79, 9.611, 5.146], [3.446, 2.651, 0.676], [5.08, 4.848, 3.09], [1.819, 0.63, 10.424], [5.752, 2.369, 2.229], [3.369, 0.465, 2.806], [7.002, 6.689, 9.167], [5.446, 8.361, 10.186], [6.476, 4.539, 6.514], [1.337, 7.317, 1.293], [5.743, 2.346, 7.689], [3.945, 10.307, 9.317], [4.218, 6.621, 4.978], [2.159, 8.843, 3.273], [9.835, 9.769, 1.64], [5.476, 2.847, 4.877], [8.605, 5.997, 7.157], [7.914, 1.143, 8.157], [10.58, 8.602, 9.869], [5.394, 0.099, 0.85]], "Si": [[9.848, 6.727, 6.386], [8.062, 6.415, 10.383], [8.268, 10.263, 8.509], [10.63, 3.904, 5.907], [7.986, 4.497, 7.169], [0.527, 1.542, 3.859], [4.549, 9.626, 0.028], [3.782, 5.781, 3.649], [7.916, 8.109, 4.429], [0.211, 8.904, 8.278], [6.135, 7.995, 8.739], [5.347, 3.335, 6.443], [6.989, 2.33, 8.756], [2.459, 0.246, 8.962], [9.399, 9.082, 0.246], [5.926, 3.44, 3.428], [8.828, 10.553, 2.674], [2.957, 4.1, 10.616], [2.753, 10.166, 4.007], [2.58, 7.994, 1.935], [6.403, 1.347, 1.14], [2.528, 3.094, 7.658]], "Ti": [[2.533, 1.293, 1.373], [4.813, 8.152, 5.769], [8.25, 5.332, 2.554]]}}, "structure_relaxed_by_dft": {"cubic_cell_side_angstrom": 10.633, "positions_angstrom": {"Mg": [[1.083, 4.196, 2.698], [5.27, 5.915, 1.239], [0.314, 5.881, 0.545]], "O": [[7.739, 0.802, 1.865], [9.66, 9.884, 7.732], [6.637, 2.076, 10.345], [0.307, 3.03, 4.567], [7.796, 6.792, 3.487], [8.143, 9.447, 3.579], [9.442, 5.749, 10.017], [3.838, 6.896, 2.397], [0.024, 5.521, 5.669], [5.061, 7.806, 7.531], [9.71, 0.895, 3.633], [1.602, 4.457, 0.801], [7.128, 9.209, 8.119], [0.177, 7.538, 7.432], [7.743, 3.751, 8.619], [2.56, 1.489, 7.935], [1.121, 2.084, 2.431], [3.753, 3.597, 6.715], [1.635, 9.685, 8.197], [2.545, 3.832, 9.084], [9.194, 7.822, 5.411], [8.427, 7.852, 0.564], [7.237, 5.64, 0.967], [1.11, 3.462, 6.977], [2.476, 4.942, 3.758], [1.532, 0.487, 4.576], [3.412, 8.983, 0.915], [8.519, 10.216, 10.084], [7.494, 3.881, 3.426], [6.517, 8.316, 5.195], [9.091, 3.576, 6.385], [9.961, 5.109, 2.295], [4.169, 5.093, 0.034], [3.81, 9.62, 5.093], [3.412, 2.635, 0.695], [5.089, 4.836, 3.113], [1.771, 0.605, 10.414], [5.734, 2.38, 2.238], [3.311, 0.484, 2.747], [7.029, 6.733, 9.18], [5.508, 8.445, 10.126], [6.475, 4.508, 6.507], [1.366, 7.269, 1.284], [5.715, 2.345, 7.722], [3.94, 10.358, 9.325], [4.224, 6.637, 4.972], [2.182, 8.832, 3.24], [9.848, 9.832, 1.615], [5.455, 2.824, 4.895], [8.583, 5.981, 7.159], [7.894, 1.152, 8.16], [10.565, 8.627, 9.864], [5.39, 0.099, 0.865]], "Si": [[9.83, 6.723, 6.419], [8.092, 6.441, 10.393], [8.285, 10.276, 8.488], [10.62, 3.903, 5.929], [7.973, 4.483, 7.18], [0.521, 1.552, 3.869], [4.558, 9.64, 0.007], [3.784, 5.777, 3.654], [7.934, 8.096, 4.426], [0.217, 8.921, 8.287], [6.172, 8.025, 8.694], [5.333, 3.321, 6.465], [6.97, 2.329, 8.776], [2.441, 0.247, 8.963], [9.392, 9.106, 0.243], [5.933, 3.429, 3.459], [8.84, 10.568, 2.668], [2.952, 4.103, 10.633], [2.758, 10.168, 3.964], [2.6, 7.967, 1.913], [6.385, 1.347, 1.156], [2.523, 3.095, 7.678]], "Ti": [[2.451, 1.324, 1.349], [4.823, 8.16, 5.735], [8.252, 5.304, 2.565]]}}, "run_times": ["a learned potential's quench at 7 K/ps in LAMMPS, 4 melts to a run, 4 runs (399 atoms): 4,146 to 4,290 s each on 4 vCPUs (AMD EPYC).", "a learned potential's quench of 6 small cells in LAMMPS (81 atoms): 282 s on 4 vCPUs (AMD EPYC).", "r²SCAN relaxation, 6 runs (78 to 81 atoms): 27 to 182 s each on 16 vCPUs (AMD EPYC, Intel Xeon).", "r²SCAN single point, 6 runs (78 to 81 atoms): 6 to 9 s each on 16 vCPUs (AMD EPYC, Intel Xeon).", "HSE06 single point, 6 runs (78 to 81 atoms): 14 to 37 s each on 16 vCPUs (AMD EPYC, Intel Xeon)."]}